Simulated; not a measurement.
{"series": "Pt clusters on Cu(111)", "what_changes": "the number of atoms", "about": "These values are gathered from the members' own records, and the series may have further members that aren't given here. A pair of members is compared in the methods that have both. The methods disagree on it if two put it in opposite orders, each by more than any stated margin, and it's otherwise too close to tell if one is within that margin. Signs are counted likewise. A percentage is null where the mean size is within the margin. Agreement between methods doesn't show that they're right.", "quantities": [{"quantity": "heaped less flat, for the whole cluster (positive if flat is lower), in eV", "methods_and_checks": ["Slab DFT in our DFT code, on the lowest flat and heaped clusters that a search with learned potentials and DFT found. Each semilocal method relaxed those, and any hybrid's or VASP's values are single points. A positive binding is a gain. One that breaks or much stretches a bond of the slab counts as reacted, and is used only where no other was found, or where most clusters react. A cluster is heaped if an atom sits on top of others, or stands over 1.2 Å above one and clearly further from the slab, so an upright one counts. Any other is called flat, and can be tilted, puckered or even three-dimensional. Either may be a saddle. This method missed our own marks against measurements. In r²SCAN+rVV10, dimers' binding on metals had a median error of 47% (0.09 eV; always guessing the measured median gives 34%), too strong in 6 of 14, with the right sign in 10 of 11 changes over 0.1 eV. Lone atoms' binding, nearly all on metals, had a median error of 26% (0.53 eV; always guessing the measured median gives 15%), too strong in 21 of 26, with the right sign in 48 of 62 changes over 0.1 eV. Whether the flat cluster of six is the lower gave the observed wetting in 50 of 59 pairs, and wrongly said 'wets' in 9 and 'does not wet' in 0, while guessing that metals alone are wetted gets 50. No nitride, silica or passivated face was among these. The search can miss a form's lowest cluster, and the slab, its mesh or a sheet's cell can be too small. A search of twice the effort from another seed, on 25 random pairs whose surface mostly stays intact, ended over 0.1 eV lower for 8 of 129 structures and as much higher for 1 (by at most 1.2 eV, or 11% of that one's binding against free atoms). It found 6 forms that the first hadn't, and missed 3. With a denser mesh (and a metal one layer thicker) or a wider sheet, the binding per atom of 12 clusters of four against free atoms moved by at most 0.09 eV (2%). Heaped less flat moved by at most 0.11 eV (10% of its mean size), but for one case whose new search missed the lowest heap, by 2.0 eV."], "members": [{"member": "2 atoms", "note": "Its own record lists doubts.", "r²SCAN+rVV10": 2.73, "RPBE": 2.03, "PBEsol": 2.62}, {"member": "3 atoms", "note": "Its own record lists doubts.", "r²SCAN+rVV10": 1.93, "RPBE": 1.47, "PBEsol": 1.83}, {"member": "4 atoms", "note": "Its own record lists doubts.", "r²SCAN+rVV10": 1.33, "RPBE": 0.98, "PBEsol": 1.15}, {"member": "5 atoms", "note": "Its own record lists doubts.", "r²SCAN+rVV10": 1.27, "RPBE": 0.87, "PBEsol": 1.02}, {"member": "6 atoms", "note": "Its own record lists doubts.", "r²SCAN+rVV10": 1.44, "RPBE": 1.25, "PBEsol": 1.29}], "agreement": {"margin": 0.05, "all methods": {"on_each_member's_sign": {"agree": 5, "disagree": 0}, "on_each_pair's_order": {"agree": 10, "disagree": 0}}, "RPBE against r²SCAN+rVV10": {"on_each_member's_sign": {"agree": 5, "disagree": 0}, "on_each_pair's_order": {"agree": 10, "disagree": 0}, "mean_difference": -0.42, "mean_absolute_difference_as_percent_of_the_mean_size": 24.1, "mean_absolute_difference_in_changes_between_members_as_percent_of_their_mean_size": 32.1}, "PBEsol against r²SCAN+rVV10": {"on_each_member's_sign": {"agree": 5, "disagree": 0}, "on_each_pair's_order": {"agree": 10, "disagree": 0}, "mean_difference": -0.158, "mean_absolute_difference_as_percent_of_the_mean_size": 9.1, "mean_absolute_difference_in_changes_between_members_as_percent_of_their_mean_size": 10.5}}}, {"quantity": "binding of the last atom, against a lone adatom, in eV", "methods_and_checks": ["Slab DFT in our DFT code, on the lowest flat and heaped clusters that a search with learned potentials and DFT found. Each semilocal method relaxed those, and any hybrid's or VASP's values are single points. A positive binding is a gain. One that breaks or much stretches a bond of the slab counts as reacted, and is used only where no other was found, or where most clusters react. A cluster is heaped if an atom sits on top of others, or stands over 1.2 Å above one and clearly further from the slab, so an upright one counts. Any other is called flat, and can be tilted, puckered or even three-dimensional. Either may be a saddle. This method missed our own marks against measurements. In r²SCAN+rVV10, dimers' binding on metals had a median error of 47% (0.09 eV; always guessing the measured median gives 34%), too strong in 6 of 14, with the right sign in 10 of 11 changes over 0.1 eV. Lone atoms' binding, nearly all on metals, had a median error of 26% (0.53 eV; always guessing the measured median gives 15%), too strong in 21 of 26, with the right sign in 48 of 62 changes over 0.1 eV. Whether the flat cluster of six is the lower gave the observed wetting in 50 of 59 pairs, and wrongly said 'wets' in 9 and 'does not wet' in 0, while guessing that metals alone are wetted gets 50. No nitride, silica or passivated face was among these. The search can miss a form's lowest cluster, and the slab, its mesh or a sheet's cell can be too small. A search of twice the effort from another seed, on 25 random pairs whose surface mostly stays intact, ended over 0.1 eV lower for 8 of 129 structures and as much higher for 1 (by at most 1.2 eV, or 11% of that one's binding against free atoms). It found 6 forms that the first hadn't, and missed 3. With a denser mesh (and a metal one layer thicker) or a wider sheet, the binding per atom of 12 clusters of four against free atoms moved by at most 0.09 eV (2%). Heaped less flat moved by at most 0.11 eV (10% of its mean size), but for one case whose new search missed the lowest heap, by 2.0 eV."], "members": [{"member": "2 atoms", "note": "Its own record lists doubts.", "r²SCAN+rVV10": 0.5, "RPBE": 0.35, "PBEsol": 0.55}, {"member": "3 atoms", "note": "Its own record lists doubts.", "r²SCAN+rVV10": 0.9, "RPBE": 0.7, "PBEsol": 0.92}, {"member": "4 atoms", "note": "Its own record lists doubts.", "r²SCAN+rVV10": 0.59, "RPBE": 0.34, "PBEsol": 0.65}, {"member": "5 atoms", "note": "Its own record lists doubts.", "r²SCAN+rVV10": 1.09, "RPBE": 0.74, "PBEsol": 1.14}, {"member": "6 atoms", "note": "Its own record lists doubts.", "r²SCAN+rVV10": 1.35, "RPBE": 1.12, "PBEsol": 1.5}], "agreement": {"margin": 0.05, "all methods": {"on_each_member's_sign": {"agree": 5, "disagree": 0}, "on_each_pair's_order": {"agree": 8, "disagree": 0, "too_close_to_tell": 2}}, "RPBE against r²SCAN+rVV10": {"on_each_member's_sign": {"agree": 5, "disagree": 0}, "on_each_pair's_order": {"agree": 8, "disagree": 0, "too_close_to_tell": 2}, "mean_difference": -0.236, "mean_absolute_difference_as_percent_of_the_mean_size": 26.6, "mean_absolute_difference_in_changes_between_members_as_percent_of_their_mean_size": 20.5}, "PBEsol against r²SCAN+rVV10": {"on_each_member's_sign": {"agree": 5, "disagree": 0}, "on_each_pair's_order": {"agree": 10, "disagree": 0}, "mean_difference": 0.066, "mean_absolute_difference_as_percent_of_the_mean_size": 7.4, "mean_absolute_difference_in_changes_between_members_as_percent_of_their_mean_size": 12.3}}}, {"quantity": "energy per atom over the bulk metal, in eV", "methods_and_checks": ["Slab DFT in our DFT code, on the lowest flat and heaped clusters that a search with learned potentials and DFT found. Each semilocal method relaxed those, and any hybrid's or VASP's values are single points. A positive binding is a gain. One that breaks or much stretches a bond of the slab counts as reacted, and is used only where no other was found, or where most clusters react. A cluster is heaped if an atom sits on top of others, or stands over 1.2 Å above one and clearly further from the slab, so an upright one counts. Any other is called flat, and can be tilted, puckered or even three-dimensional. Either may be a saddle. This method missed our own marks against measurements. In r²SCAN+rVV10, dimers' binding on metals had a median error of 47% (0.09 eV; always guessing the measured median gives 34%), too strong in 6 of 14, with the right sign in 10 of 11 changes over 0.1 eV. Lone atoms' binding, nearly all on metals, had a median error of 26% (0.53 eV; always guessing the measured median gives 15%), too strong in 21 of 26, with the right sign in 48 of 62 changes over 0.1 eV. Whether the flat cluster of six is the lower gave the observed wetting in 50 of 59 pairs, and wrongly said 'wets' in 9 and 'does not wet' in 0, while guessing that metals alone are wetted gets 50. No nitride, silica or passivated face was among these. The search can miss a form's lowest cluster, and the slab, its mesh or a sheet's cell can be too small. A search of twice the effort from another seed, on 25 random pairs whose surface mostly stays intact, ended over 0.1 eV lower for 8 of 129 structures and as much higher for 1 (by at most 1.2 eV, or 11% of that one's binding against free atoms). It found 6 forms that the first hadn't, and missed 3. With a denser mesh (and a metal one layer thicker) or a wider sheet, the binding per atom of 12 clusters of four against free atoms moved by at most 0.09 eV (2%). Heaped less flat moved by at most 0.11 eV (10% of its mean size), but for one case whose new search missed the lowest heap, by 2.0 eV."], "members": [{"member": "2 atoms", "note": "Its own record lists doubts.", "r²SCAN+rVV10": 1.13, "RPBE": 0.82, "PBEsol": 1.22}, {"member": "3 atoms", "note": "Its own record lists doubts.", "r²SCAN+rVV10": 0.91, "RPBE": 0.65, "PBEsol": 1.0}, {"member": "4 atoms", "note": "Its own record lists doubts.", "r²SCAN+rVV10": 0.88, "RPBE": 0.65, "PBEsol": 0.97}, {"member": "5 atoms", "note": "Its own record lists doubts.", "r²SCAN+rVV10": 0.76, "RPBE": 0.57, "PBEsol": 0.84}, {"member": "6 atoms", "note": "Its own record lists doubts.", "r²SCAN+rVV10": 0.64, "RPBE": 0.46, "PBEsol": 0.7}], "agreement": {"margin": 0.04, "all methods": {"on_each_member's_sign": {"agree": 5, "disagree": 0}, "on_each_pair's_order": {"agree": 9, "disagree": 0, "too_close_to_tell": 1}}, "RPBE against r²SCAN+rVV10": {"on_each_member's_sign": {"agree": 5, "disagree": 0}, "on_each_pair's_order": {"agree": 9, "disagree": 0, "too_close_to_tell": 1}, "mean_difference": -0.234, "mean_absolute_difference_as_percent_of_the_mean_size": 27.1, "mean_absolute_difference_in_changes_between_members_as_percent_of_their_mean_size": 29.2}, "PBEsol against r²SCAN+rVV10": {"on_each_member's_sign": {"agree": 5, "disagree": 0}, "on_each_pair's_order": {"agree": 9, "disagree": 0, "too_close_to_tell": 1}, "mean_difference": 0.082, "mean_absolute_difference_as_percent_of_the_mean_size": 9.5, "mean_absolute_difference_in_changes_between_members_as_percent_of_their_mean_size": 6.2}}}]}